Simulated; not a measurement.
{"film": "amorphous In–Ga–Zn oxide (In:Ga:Zn = 2:3:1)", "defect": "one H in an oxygen vacancy", "series": "Single H atoms in oxygen vacancies in amorphous In–Ga–Zn oxide (In:Ga:Zn = 2:3:1), from site to site", "method": "Plane-wave PAW DFT in our DFT code, at the one k-point (¼, ¼, ¼) and at the film's own fixed lattice. r²SCAN found the structures, with the middle of a smooth cutoff at 330 eV in the searches and then at 540 eV. HSE06, DD-PBE0 and HISS are single points at those structures, at 510 eV. DD-PBE0 has 1/ε∞ = 0.282 of exact exchange, by the film's calculated ε∞, and HISS is a double range-separated hybrid. An even number of electrons was relaxed without spin, and then tested for a lower magnetic state in r²SCAN, but in the hybrids only at saddles with a narrow gap. \"HSE06, relaxed\" is no single point, but has each structure converged again in HSE06. At each charge DFT relaxed starting structures about the site, and for a full shell that stayed there a learned potential proposed more. The lowest form at the site was taken, which needn't be the lowest in the cell. Where hops were searched, it then settled, step by step, into any lower minimum that it reaches with its electrons kept, either over less than 0.2 eV or, if that minimum is no hop away, by a way no higher than its lowest hop. Values are for the settled form unless they say otherwise. Only forms with the H on metal were searched, and a hydroxyl beside trapped electrons may lie lower. Further electrons count as the defect's if a metal within 4.2 Å of the H has a good share of them, so their trap may be a new bond beside it. Some starts at −1 moved metals or an O by 1 to 3 Å to make room for one, and how fast such a form arises is unknown. The learned potential followed up only the first round of those starts, and only where that gave a new or lower form. A hop moves an O or H by over 1.5 Å to another site, or changes what an H is bonded to. It keeps any trapped electrons at every minimum and saddle on its way, and in r²SCAN has a barrier back of at least 0.15 eV. Its barrier is r²SCAN's highest saddle over the start, with no zero-point energy or correction for images. Where it has several, those within 0.1 eV of that one were tested too, and some lower ones, as where its prefactor is large. Its rate adds the waiting time over any of them that lengthens the wait by a quarter or more in some method. An untested one may still be the slowest. A rate is along that one way, and counts no time in any minimum but the start. A hop's end may fall further. A single hop may be undone, so these aren't the activation energies of diffusion. Climbing-image nudged elastic bands (NEBs) ran towards the likeliest neighbouring minima. A saddle was sought at each hump, and any that converged was relaxed down both sides, until saddles, or NEBs with no hump, joined the two ends, or a few rounds had run. The lowest hops found are given, with each sort of end in turn. Rates are from harmonic transition-state theory with quantum modes and no thermal expansion, times Skodje and Truhlar's tunnelling factor for a parabolic barrier. A prefactor is one saddle's rate divided by exp(−barrier/kT), so it includes the zero-point energy, which the barrier leaves out. Every method's rate has r²SCAN's prefactor, in which any other mode within 15 cm⁻¹ of zero counts as 15. The modes are the whole cell's, at the lower cutoff. Structures and charges are r²SCAN's. In, Ga and Zn count as bonded to O within 2.65, 2.35 and 2.5 Å, and to H within 2.45, 2.2 and 2.25. A bond to O is broken or made if it passes that by 0.15 Å on both sides. Coordinates are in Å from the O, the vacant site, the H or the middle of two H.", "film's_making": "The film is modelled by 8 cubic, periodic and stoichiometric cells of 174 atoms, with no surface and no hydrogen of their own. A learned potential cooled each from a melt, at 10 K/ps from 1,900 to 700 K, at no pressure. r²SCAN relaxed the cells to zero pressure, though a cube keeps a shear stress of about 1 GPa, and aged them: it put a vacancy (neutral, and +2) or a proton at each O, or a hydride beside each metal atom, relaxed, undid that and relaxed again, and kept any form that was over 0.04 eV lower with no O–O or metal–metal bond. A wider search can still find lower ones. A sputtered or ALD film isn't made so, and its structure may differ.", "known_errors": "At 34 sites r²SCAN's search was repeated with twice the effort and another seed. Of their 50 lowest barriers, 37 stayed within 0.05 eV. The rest moved by a median of 24%, and three several-fold, mostly as the defect began in another form. At the full cutoff and with opposite finite differences, 12 hops' r²SCAN prefactors moved by 0.08 of a decade (root mean square; 20%), but the harmonic approximation itself wasn't tested. Converged again in cells eight times as large, in r²SCAN at the lower cutoff, 61 barriers moved by 0.10 eV (root mean square; 12% of their mean), and most where the defect rearranges the film widely. Nine more had saddles whose filled level lay over r²SCAN's conduction edge or within 0.3 eV of it, and at least four of those ionised. Even with their electrons kept at the defect, the nine fell by 25% on average (17% in HSE06 at those structures), and two by over 75%. At the same structures, 31 r²SCAN barriers differed in VASP by 0.05 eV (root mean square; 6%). Against the RPA at the same structures, 36 barriers of defects with H were on average 12% lower in r²SCAN, and 7 to 8% in HSE06 and DD-PBE0, while HISS's scattered by 12%. For 24 of bare vacancies, the root mean square difference was 5% in HSE06 and DD-PBE0, 10% in r²SCAN and 14% in HISS.", "lab_check": "We found no measured barrier or rate that is known to be this defect's, so these values are unchecked. Models of films' anneals and transistors' drift that were built on like calculations have missed their tests against measurements.", "cell": {"atoms": "In24 Ga36 Zn12 O102", "side_Å": 12.92, "film's_density_g/cm³": 5.81}, "site": "cell 8, site 137 (In2Ga2), an O that was chosen at random, apart from its cell's others", "charges": [{"charge": "+1", "start": {"vacant_O_site_in_the_perfect_film": {"its_metals_(and_how_many_O_each_has)": "Ga at 1.94 Å (5 O), Ga at 2.06 Å (5 O), In at 2.23 Å (5 O), In at 2.37 Å (6 O)", "Bader_charge_e": -1.32, "electron's_potential_energy_over_the_mean_at_O_eV": -0.22}, "hydrogen_is": "H on metal", "hydrogen": [{"nearest_O_Å": 2.579, "its_metals": "Ga at 1.60 Å (4 O), In at 2.31 Å (5 O)", "Bader_charge_e": -0.46}]}, "search": "36 relaxations at neighbouring places, 29 NEBs and 36 saddles", "hops": [{"hop": "H moves among the metals", "saddles_on_the_way": 1, "H_moves_Å": [1.97], "film's_change": {"furthest_move": "O by 2.04 Å", "move_over_0.5_Å": "2 O and 1 In", "bonds_broken": "1 Ga–O and 1 Zn–O", "bonds_made": "2 In–O and 1 Ga–O"}, "saddle": {"its_unstable_mode_moves_most": "H", "hydrogen": [{"nearest_O_Å": 2.389, "its_metals": "In at 1.79 Å (4 O)", "Bader_charge_e": -0.44}], "imaginary_wavenumber_cm⁻¹": 149}, "end": {"hydrogen_is": "H on metal", "hydrogen": [{"nearest_O_Å": 2.396, "its_metals": "Ga at 1.78 Å (4 O), In at 2.08 Å (5 O)", "Bader_charge_e": -0.51}]}, "end_over_the_start_eV": {"r²SCAN": 0.04, "HSE06": 0.1, "DD-PBE0": 0.12, "HISS": 0.23}, "barrier's_range_across_methods": {"eV": 0.06, "percent_of_their_mean": 9}, "zero-point_change_eV": 0.0, "rates": {"100 °C": {"prefactor_THz": 0.41, "log10_of_the_rate_per_second": {"r²SCAN": 2.8, "HSE06": 3.5, "DD-PBE0": 3.5, "HISS": 3.1, "HSE06, relaxed": 2.7}, "range_in_decades": 0.8, "H's_rate_over_D's": 1.2}, "250 °C": {"prefactor_THz": 0.4, "log10_of_the_rate_per_second": {"r²SCAN": 5.3, "HSE06": 5.8, "DD-PBE0": 5.8, "HISS": 5.6, "HSE06, relaxed": 5.3}, "range_in_decades": 0.6, "H's_rate_over_D's": 1.2}, "400 °C": {"prefactor_THz": 0.39, "log10_of_the_rate_per_second": {"r²SCAN": 6.7, "HSE06": 7.1, "DD-PBE0": 7.1, "HISS": 6.9, "HSE06, relaxed": 6.7}, "range_in_decades": 0.4, "H's_rate_over_D's": 1.1}}, "notes": ["At the end, relaxing in HSE06 led to another structure, with a move of 0.6 Å, so that has no value."]}, {"hop": "from H on metal to a hydroxyl", "saddles_on_the_way": 1, "H_moves_Å": [0.83], "film's_change": {"furthest_move": "O by 0.99 Å", "move_over_0.5_Å": "1 O and 1 In", "bonds_broken": "2 Ga–O and 1 Zn–O", "bonds_made": "1 In–O"}, "saddle": {"its_unstable_mode_moves_most": "H", "hydrogen": [{"nearest_O_Å": 1.329, "next_O_Å": 2.62, "between_those_O_Å": 2.96, "nearest_O's_metals": "Ga at 1.84 Å (4 O), In at 2.13 Å (5 O)", "its_metals": "Ga at 1.75 Å (3 O), In at 2.40 Å (5 O)", "Bader_charge_e": 0.03}], "imaginary_wavenumber_cm⁻¹": 1059}, "end": {"hydrogen_is": "a hydroxyl", "hydrogen": [{"nearest_O_Å": 1.008, "next_O_Å": 2.66, "between_those_O_Å": 2.9, "nearest_O's_metals": "Ga at 1.87 Å (4 O), In at 2.18 Å (5 O)", "Bader_charge_e": 0.44}], "trapped_electrons": {"of_the_highest_filled_level": "Ga with 3 O has 19% (and gains 0.73 e), In with 4 O has 8% (and gains 0.28 e)", "closest_of_those_metals": "Ga–In at 2.81 Å, against 3.03 in the perfect film"}}, "end_over_the_start_eV": {"r²SCAN": 0.48, "HSE06": 0.39, "DD-PBE0": 0.41, "HISS": 0.51, "HSE06, relaxed": 0.44}, "barrier's_range_across_methods": {"eV": 0.08, "percent_of_their_mean": 11}, "zero-point_change_eV": -0.03, "rates": {"100 °C": {"prefactor_THz": 3.6, "log10_of_the_rate_per_second": {"r²SCAN": 2.7, "HSE06": 2.8, "DD-PBE0": 2.5, "HISS": 1.7, "HSE06, relaxed": 2.1}, "range_in_decades": 1.1, "H's_rate_over_D's": 2.9}, "250 °C": {"prefactor_THz": 1.9, "log10_of_the_rate_per_second": {"r²SCAN": 5.3, "HSE06": 5.3, "DD-PBE0": 5.1, "HISS": 4.5, "HSE06, relaxed": 4.8}, "range_in_decades": 0.8, "H's_rate_over_D's": 2.0}, "400 °C": {"prefactor_THz": 1.5, "log10_of_the_rate_per_second": {"r²SCAN": 6.7, "HSE06": 6.7, "DD-PBE0": 6.6, "HISS": 6.1, "HSE06, relaxed": 6.4}, "range_in_decades": 0.6, "H's_rate_over_D's": 1.7}}}, {"hop": "from H on metal to a hydroxyl", "saddles_on_the_way": 1, "H_moves_Å": [2.05], "film's_change": {"furthest_move": "In by 0.56 Å", "move_over_0.5_Å": "1 In", "bonds_broken": "1 Ga–O", "bonds_made": "1 In–O"}, "saddle": {"its_unstable_mode_moves_most": "H", "hydrogen": [{"nearest_O_Å": 1.304, "next_O_Å": 2.69, "between_those_O_Å": 3.03, "nearest_O's_metals": "Ga at 1.92 Å (4 O), In at 2.12 Å (5 O), In at 2.33 Å (6 O)", "its_metals": "Ga at 1.68 Å (3 O)", "Bader_charge_e": 0.12}], "imaginary_wavenumber_cm⁻¹": 1064}, "end": {"hydrogen_is": "a hydroxyl", "hydrogen": [{"nearest_O_Å": 0.988, "next_O_Å": 2.71, "between_those_O_Å": 3.53, "nearest_O's_metals": "Ga at 2.03 Å (4 O), In at 2.16 Å (5 O), In at 2.47 Å (6 O)", "Bader_charge_e": 0.51}], "trapped_electrons": {"of_the_highest_filled_level": "Ga with 3 O has 28% (and gains 0.96 e), In with 4 O has 6% (and gains 0.16 e)", "closest_of_those_metals": "Ga–In at 2.92 Å, against 3.03 in the perfect film"}}, "end_over_the_start_eV": {"r²SCAN": 0.96, "HSE06": 0.9, "DD-PBE0": 0.92, "HISS": 1.04}, "barrier's_range_across_methods": {"eV": 0.21, "percent_of_their_mean": 16}, "zero-point_change_eV": -0.05, "rates": {"100 °C": {"prefactor_THz": 12.0, "log10_of_the_rate_per_second": {"r²SCAN": -3.4, "HSE06": -4.1, "DD-PBE0": -4.6, "HISS": -6.2, "HSE06, relaxed": -4.7}, "range_in_decades": 2.8, "H's_rate_over_D's": 2.8}, "250 °C": {"prefactor_THz": 6.2, "log10_of_the_rate_per_second": {"r²SCAN": 1.0, "HSE06": 0.5, "DD-PBE0": 0.2, "HISS": -0.9, "HSE06, relaxed": 0.1}, "range_in_decades": 2.0, "H's_rate_over_D's": 2.0}, "400 °C": {"prefactor_THz": 4.6, "log10_of_the_rate_per_second": {"r²SCAN": 3.5, "HSE06": 3.1, "DD-PBE0": 2.9, "HISS": 2.0, "HSE06, relaxed": 2.8}, "range_in_decades": 1.5, "H's_rate_over_D's": 1.7}}, "notes": ["At the end, relaxing in HSE06 led to another structure, with a move of 1.3 Å, so that has no value."]}]}], "note_on_the_runs": "A run of rough relaxations has up to four, with the time of all and the steps of the longest.", "run_times": ["rough r²SCAN relaxations of a search, in our DFT code, 9 runs (174 atoms): 601 to 1,023 s each on 4 vCPUs (AMD EPYC).", "rough r²SCAN bands, with their saddles and descents, in our DFT code, 19 runs (174 atoms): 146 to 4,971 s each on 8 vCPUs (AMD EPYC, Intel Xeon).", "rough r²SCAN bands, with their saddles and descents, in our DFT code, 10 runs (174 atoms): 759 to 2,096 s each on 4 vCPUs (AMD EPYC, Intel Xeon).", "r²SCAN saddle search and single point, in our DFT code, 3 runs (174 atoms): 276 to 540 s each on 8 vCPUs (AMD EPYC).", "single points in HSE06, DD-PBE0, HISS, with the search for lower states, in our DFT code, 5 runs (174 atoms): 42 to 60 s each on one H100.", "HSE06 saddle search and single point, in our DFT code, 3 runs (174 atoms): 25 to 32 s each on one H100.", "r²SCAN relaxation and single point, in our DFT code, 3 runs (174 atoms): 453 to 820 s each on 8 vCPUs (AMD EPYC, Intel Xeon).", "HSE06 relaxation and single point, in our DFT code, 3 runs (174 atoms): 27 to 36 s each on one H100.", "the whole cell's rough r²SCAN force constants, by finite differences, in our DFT code, 4 runs (174 atoms): 13,109 to 26,024 s each on 4 vCPUs (AMD EPYC, Intel Xeon).", "single points in HSE06, DD-PBE0, HISS, with the search for lower states, in our DFT code (174 atoms): 2,492 s on 16 vCPUs (AMD EPYC)."]}